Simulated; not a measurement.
{"reaction": "Ti(N(CH3)2)2Cl2 + CH3 → Ti(CH3NCH2)(N(CH3)2)Cl2 + CH4", "what": "Abstraction in the gas: CH3 takes H from C.", "about": "One reaction of two uncharged molecules in the gas. The first is a precursor for atomic layer or chemical vapour deposition, a fragment of one or the product of its earlier exchanges, and the other a co-reactant, etchant, by-product or radical that it may meet. Such reactions run where doses overlap, and are only analogues of those on a surface. The reaction was listed by rule, so the same pair may react faster in another way, and its molecules may never have been made. Each is taken as a monomer, though some, such as BH3 and many of Al's, dimerise. Formulas show which atoms are joined, and no multiple bonds.", "method": {"program": "PySCF 2.15.1, in Gaussian basis sets with density fitting. Elements beyond Kr have scalar-relativistic core potentials, and lighter ones no relativity.", "search": "The learned potential OrbMol-v2 searched each molecule's shapes, conformers and spins. It sought the path from random guesses with the bonds half made, and by drawing the free molecules together, and followed each saddle down on both sides. Isomers of one complex are taken to interconvert freely.", "structures": "The lowest few forms of each molecule and the lowest path's saddles were relaxed in ωB97X-D3(BJ), in def2-TZVP with def2-SVP on C and H. So were that path's intermediates, and the reactants' complex and the deepest one where the potential binds them by over 34 kJ/mol, in one whole spin. That functional also gave the harmonic vibrations (by finite differences), the dipoles, the Mayer bond orders and the Hirshfeld charges, whose free atoms are spherical, spin-restricted Hartree–Fock ones.", "energies": "Single points on those structures in def2-TZVPD, with no counterpoise correction. ωB97M-V is the main method, and each molecule has the spin that is lowest in it. Open shells are unrestricted, and so is a singlet saddle, pair's complex or molecule with a partly filled d shell, where ωB97X-D3(BJ) finds that lower. Those states were tested for stability only in that functional, from which the others start. The d⁰ molecules of Cr, Ru and Os were tested too, unless a doubt says otherwise, but are taken as open shells only where all four functionals prefer that by 8 kJ/mol or more, since exact exchange favours it. Other singlet molecules are restricted and untested. r²SCAN has no exact exchange, and usually puts barriers too low. Spin–orbit coupling is left out, but for the levels of free O, OH and halogen atoms, which are from separate first-order PBE0 runs in our DFT code.", "thermal_terms": "Ideal gases at 1 bar, of rigid rotors with unscaled harmonic vibrations, each in one conformer. The entropy of modes under about 100 cm⁻¹ is damped by Grimme's formula. All the methods share these terms.", "rates": "Transition-state theory from the free reactants over each saddle, with Eckart's tunnelling. That is in series with their meeting, as hard spheres 5 Å across, and with the products' parting, by detailed balance with such a meeting (or for a single product, with its falling apart at kT/h). They're forward rates, in the limit of high pressure, with any complex in a steady state. An error of 10 kJ/mol changes one eightfold at 300 °C. The shared entropies' error can be tenfold too, and isn't in the spread."}, "known_errors": ["Against measurements on small molecules, ωB97M-V missed three of our five marks. Its reaction enthalpies are off by 7 kJ/mol on average (8%) in 27 cases with no transition metal, which passed, and by 20 (24%) in 14 with one, which missed. Its 16 rates of abstraction are off threefold on average, which passed. Its 12 other rates are off twentyfold, and their changes between like cases by 106%, which missed. The worst are its only two of transition metals: Ti(NMe2)4 with NH3 is ten million times too slow, for no known reason, and Fe(CO)4 with H2, which changes spin, 20,000 times too fast. Its 20 activation energies are off by 7 kJ/mol (42%), which missed. In that order CCSD(T), which lacks that Ti case, is off by 6%, 16%, elevenfold, eightfold and 21%. Four more cases have no calculated rate. Nearly all the rates are of silanes and germanes, and none is of Mo, W, Ru, Rh or Ir, nor of an exchange between centres, a silylation, an addition to an oxo or a transfer of O.", "In 47 random cases with a rate, most of them small, a separate search from other random starts gave one over ten times higher in 1 (2%), by 300,000 times, and over ten times lower in 2.", "DFT refines only the potential's lowest saddle for a stage, unless that fails. "], "molecules": {"Ti(N(CH3)2)2Cl2": {"spin": "singlet", "reacting_bonds": ["C–H 1.11 Å, order 0.95"], "dipole_D": 4.69, "symmetry_number": 1}, "CH3": {"spin": "doublet", "dipole_D": 0.0, "symmetry_number": 6}, "Ti(CH3NCH2)(N(CH3)2)Cl2": {"spin": "doublet", "dipole_D": 6.89, "symmetry_number": 1}, "CH4": {"spin": "singlet", "reacting_bonds": ["C–H 1.10 Å, order 1.00"], "dipole_D": 0.0, "symmetry_number": 12}}, "reaction_enthalpy_at_298_K_kJ_mol": {"ωB97M-V": -132.7, "PW6B95-D3(BJ)": -122.6, "PBE0-D3(BJ)": -102.0, "r²SCAN-D4": -66.8, "range": "65.9 kJ/mol, 62% of their mean size", "signs": "agree"}, "of_which_zero_point_kJ_mol": 8.6, "reaction_entropy_at_298_K_J_mol_K": -0.3, "ωB97M-V_reaction_free_energy_at_1_bar_kJ_mol": {"100 °C": -132.1, "200 °C": -131.1, "300 °C": -129.9, "400 °C": -128.5}, "paths": [{"whole_spin": "doublet", "tries": 224, "path": "The lowest found. A lower one may exist.", "stages": [{"saddle_between": "the reactants' complex and the products' complex, by descents on the potential, whose saddle is like this one", "imaginary_mode_cm-1": "1588i", "enthalpy_over_the_free_reactants_at_298_K_kJ_mol": {"ωB97M-V": 34.0, "PW6B95-D3(BJ)": 19.9, "PBE0-D3(BJ)": 15.8, "r²SCAN-D4": 13.7, "range": "20.3 kJ/mol, 97% of their mean size", "signs": "agree"}, "of_which_zero_point_kJ_mol": -2.1, "entropy_at_298_K_J_mol_K": -141.1, "parting": ["C–H 1.27 Å, order 0.60"], "forming": ["C–H 1.46 Å, order 0.43"], "charge_on_the_first_reactants_atoms_e": 0.02, "spin_on_them": 0.44, "structure_Å": "Ti 0.00 0.00 0.00; C 2.38 0.43 -1.72; H 2.79 -0.36 -2.38; H 3.21 1.09 -1.42; H 1.65 1.02 -2.29; N 1.74 -0.16 -0.55; C 2.63 -0.96 0.28; H 3.45 -0.34 0.69; H 2.07 -1.38 1.13; H 3.07 -1.79 -0.29; C -0.16 -2.92 -0.60; H -0.85 -3.62 -1.10; H 0.78 -2.81 -1.15; H 0.16 -3.49 0.49; N -0.75 -1.67 -0.27; C -2.12 -1.74 0.20; H -2.49 -0.73 0.48; H -2.20 -2.38 1.10; H -2.79 -2.13 -0.58; Cl -1.10 1.52 -1.21; Cl -0.09 0.39 2.21; C 0.53 -3.94 1.83; H -0.14 -4.78 2.05; H 0.33 -3.04 2.43; H 1.59 -4.21 1.75"}], "lowest_complexes_found": [{"what": "the reactants' complex", "enthalpy_over_the_free_reactants_at_298_K_kJ_mol": {"ωB97M-V": -5.2, "PW6B95-D3(BJ)": -7.8, "PBE0-D3(BJ)": -6.3, "r²SCAN-D4": -5.5, "range": "2.6 kJ/mol, of values near zero", "signs": "agree"}, "entropy_at_298_K_J_mol_K": -117.9, "parting": ["C–H 1.11 Å, order 0.94"], "forming": ["C–H 3.31 Å, order 0.00"], "other_bonds_between_the_two": ["Ti–C 3.04 Å, order 0.18"], "charge_on_the_first_reactants_atoms_e": -0.05, "spin_on_them": 0.12}]}], "rates": {"°C": [100, 200, 300, 400], "log10_rate_constant_cm3_per_molecule_and_s": {"ωB97M-V": [-17.9, -17.0, -16.4, -15.9], "PW6B95-D3(BJ)": [-16.0, -15.5, -15.1, -14.9], "PBE0-D3(BJ)": [-15.4, -15.1, -14.8, -14.5], "r²SCAN-D4": [-15.2, -14.9, -14.6, -14.4], "range": [2.7, 2.1, 1.8, 1.5]}, "ωB97M-V_log10_chance_per_collision": [-8.6, -7.9, -7.3, -6.8], "ωB97M-V_limited_at_300_°C_by": "a saddle", "ωB97M-V_tunnelling_factor_at_the_highest_saddle": [5.8, 2.8, 2.0, 1.6]}, "run_times": ["search over shapes, conformers and spins, with the learned potential OrbMol-v2, 4 runs (4 to 21 atoms): 9 to 111 s each on 4 vCPUs (AMD EPYC, Intel Xeon).", "ωB97X-D3(BJ) relaxations and vibrations, and single points in four functionals, in PySCF, 2 runs (20 to 21 atoms): 2,539 to 4,283 s each on 8 vCPUs (AMD EPYC).", "ωB97X-D3(BJ) relaxations and vibrations, and single points in four functionals, in PySCF, 2 runs (4 to 5 atoms): 15 to 17 s each on 4 vCPUs (AMD EPYC).", "search for a reaction's path, with the learned potential OrbMol-v2, 2 runs (25 atoms): 687 to 875 s each on 16 vCPUs (AMD EPYC).", "ωB97X-D3(BJ) saddle search and vibrations, and single points in four functionals, in PySCF (25 atoms): 3,655 s on 16 vCPUs (AMD EPYC).", "ωB97X-D3(BJ) relaxation of a complex, its vibrations, and single points in four functionals, in PySCF (25 atoms): 4,159 s on 16 vCPUs (AMD EPYC)."]}